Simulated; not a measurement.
{"property": "local vibrational modes of a defect", "host": "θ-Al₂O₃", "formula": "Al2O3", "defect": "Hf on a site of Al paired with an interstitial H", "symbol": "Hf_Al–H_i", "charge": "-1", "space_group_of_the_host": "C2/m", "series": ["Local modes of an interstitial H paired with another defect, in θ-Al₂O₃", "Local modes of Hf_Al–H_i in θ-Al₂O₃, by charge", "Local modes of Hf_Al–H_i(-1) across hosts"], "method": "Every value is calculated by DFT, and not measured, in the plane-wave PAW program VASP 6.6.1, and is in the meta-GGA r²SCAN unless it's under another method's name. The cell has 190 sites, on the lattice of r²SCAN in our DFT code, with one mean-value k-point, a cutoff of 500 eV and the PAW files Al, H_GW, Hf_sv_GW and O_GW_new. Its charge has a uniform background, and its forces no correction for that. Each run began with a rough one in PBEsol, from neutral atoms, whose mismatch in charge can set off a BRMIX warning there. The form and spin that it starts from were the lowest at this charge in HSE06, in a search of many sites, shapes and spins in our DFT code, on an earlier build, in which this charge is stable for some Fermi levels. That leaves out states whose carrier spreads into the host's bands. Such a search misses a lower form in about 4% of cases. r²SCAN relaxed that start, and moved the light atom (H#1) by ±0.02 Å along three axes. The other force constants began as the perfect supercell's in r²SCAN, with guessed springs for new bonds. Those that a local mode needs were then calculated, by further moves along it, until at least 95% of it lay along calculated moves. That analysis is by our own code. To compare methods, r²SCAN, the screened hybrid HSE06 and the GGAs PBEsol and RPBE were each set to relax the defect in a cell of 100 sites with one k-point, and to move it there along the highest of those modes, up to three (only the highest of a degenerate set), allowing for a small change in their shape. All keep that one lattice. Each method's own would change its values. There is no dispersion term, spin–orbit coupling, temperature or zero-point expansion of the lattice.", "lab_check": "For modes of H, r²SCAN passed a check against 43 measured lines, mostly stretches, in Si, Ge, III–V and II–VI compounds and oxides. Taking the anharmonic fundamental where one is given, it was 3.3% off on average and 12% at worst, and its changes between defects in one host were 15% off, with the right sign in all 61 that were over 3%. Ten of those stretches have only a harmonic value, which was 5% too high on average. With the same anharmonic shifts, HSE06 was about 4% off (mostly too high), PBEsol 6% (mostly too low) and RPBE 3%. Over both H and heavier atoms, 45 isotope shifts were 4.6% off. Most of the measured lines were read in abstracts, reviews and tables, and no mode in a gap of the host's bands was among them.", "known_error": "Most defects' modes in such crystals differ by under 3% between this cell and a smaller one. But among those for which the smaller was given up, as here, they differed by up to 15%, and no cell larger than this one was tried. Harder PAW files at 950 eV changed 115 defects' modes by 0.5% on average and 7% at most. Moving every atom changed three defects' by at most 0.2%. A mode near a band's edge can count as local in one cell and not in another, and one can be missed if it's weakly localised, above all in a gap, or if it lies mostly on a displaced neighbour. Under 1,000 cm⁻¹ HSE06's values, which come from its forces, are now and then rough. ", "definitions": "A local mode here lies outside the perfect crystal's phonon bands (over 1% above their top, or in a gap and 2.5% clear of them), and has at least 30% of its kinetic energy on the light atoms and their neighbours. The defect's other atoms may have modes of their own, which are given apart, and only where they were calculated and lie over 2% above the bands. The point group is that of the atoms within about 3 Å of the defect, to 0.05 Å. Modes that it makes degenerate are given as one, at their mean, since the cell's shape and its k-points can split them, and can lower the point group too. Wavenumbers are harmonic unless they're called anharmonic, and are for each element's commonest isotope. Whether a mode shows in infrared absorption or Raman scattering isn't calculated. A light atom's force constants and own wavenumbers are with every other atom held, along its three principal axes, and aren't lines of a spectrum. Its quartiles are those of the wavenumbers among which its kinetic energy along that axis is shared once all atoms move. Inside the host's bands these are rough, since they rest mostly on the perfect crystal's force constants, and are no sharp lines. A small v is a vacancy.", "notes": ["A smaller cell, of 100 sites, was tried first and given up. A light atom's bond came out 0.7% off the search's."], "structure_in_r²SCAN": {"shape": "One H lies between the sites, with 2 Al at 1.76 Å and 1 Hf at 1.96 Å. One Hf lies 0.39 Å from a 6-fold site of Al, with 1 H at 1.96 Å and 6 O at 2.04 to 2.30 Å. Those two atoms are 1.96 Å apart.", "point_group": "Cs", "atoms_Å": {"H#1": "0.000 0.000 0.000", "Al#2": "-0.854 -1.374 -0.685", "Al#3": "-0.858 1.375 -0.687", "Hf#4": "-0.520 0.001 1.892", "O#5": "-0.509 1.829 0.993", "O#6": "-0.507 -1.829 0.997"}, "largest_force_left_eV/Å": 0.007}, "electrons_in_r²SCAN": {"net_spin_μB": 1, "moments_in_the_atoms'_spheres_μB": {"Hf#4": 0.47}, "least_gap_within_one_spin_at_the_k_point_eV": 1.96, "energies_of_other_net_spins_above_it_unrelaxed_with_100_sites_and_one_k_point_eV": {"3 μB": 5.86}}, "top_of_the_host's_phonon_bands_in_r²SCAN": "955 cm⁻¹, from the force constants of a perfect cell of 190 sites. Those lack the long-range field of the longest longitudinal optical waves, which may lie higher, or in a gap. Without that field a gap among the optical bands can also close, and a mode in it then isn't listed.", "local_modes": [{"r²SCAN_wavenumber_cm⁻¹": 1721, "degeneracy": 1, "lies": "80% above the host's phonon bands", "shares_of_its_kinetic_energy": {"H#1": 0.97}, "moves_for_a_longest_of_1": {"H#1": "0.00 -1.00 -0.01"}, "changes_of_bonds_with_those_moves": {"H#1–Al#2": -0.79, "H#1–Al#3": 0.78, "H#1–O#5": 0.88, "H#1–O#6": -0.88}, "isotopes_in_r²SCAN": [{"change": "D in place of H at H#1", "wavenumber_cm⁻¹": 1239, "shift_cm⁻¹": -482.2, "ratio_of_H's_to_D's": 1.389}], "by_method_with_100_sites_and_one_k_point_cm⁻¹": {"r²SCAN": 1739, "HSE06": 1720, "PBEsol": 1656, "RPBE": 1700}, "methods'_range_as_%_of_their_mean": 4.9}, {"r²SCAN_wavenumber_cm⁻¹": 1490, "degeneracy": 1, "lies": "56% above the host's phonon bands", "shares_of_its_kinetic_energy": {"H#1": 0.96}, "moves_for_a_longest_of_1": {"H#1": "-0.26 0.01 -0.96"}, "changes_of_bonds_with_those_moves": {"H#1–Al#2": -0.5, "H#1–Al#3": -0.52, "H#1–Hf#4": 0.86, "H#1–O#5": 0.39, "H#1–O#6": 0.41}, "isotopes_in_r²SCAN": [{"change": "D in place of H at H#1", "wavenumber_cm⁻¹": 1082, "shift_cm⁻¹": -408.5, "ratio_of_H's_to_D's": 1.378}], "by_method_with_100_sites_and_one_k_point_cm⁻¹": {"r²SCAN": 1482, "HSE06": 1469, "PBEsol": 1424, "RPBE": 1457}, "methods'_range_as_%_of_their_mean": 3.9}, {"r²SCAN_wavenumber_cm⁻¹": 1303, "degeneracy": 1, "lies": "36% above the host's phonon bands", "shares_of_its_kinetic_energy": {"H#1": 0.97}, "moves_for_a_longest_of_1": {"H#1": "0.96 0.00 -0.27"}, "changes_of_bonds_with_those_moves": {"H#1–Al#2": 0.37, "H#1–Al#3": 0.38, "H#1–Hf#4": 0.52, "H#1–O#5": 0.36, "H#1–O#6": 0.36}, "isotopes_in_r²SCAN": [{"change": "D in place of H at H#1", "no_value": "It then mixes with other modes, or no longer counts as local."}], "by_method_with_100_sites_and_one_k_point_cm⁻¹": {"r²SCAN": 1321, "HSE06": 1314, "PBEsol": 1272, "RPBE": 1308}, "methods'_range_as_%_of_their_mean": 3.8}], "light_atoms_in_r²SCAN": [{"atom": "H#1", "neighbours_Å": {"Al#2": 1.757, "Al#3": 1.76, "Hf#4": 1.962, "O#5": 2.142, "O#6": 2.144}, "principal_axes": [{"axis": "0.00 -1.00 -0.01", "force_constant_eV/Å²": 10.7, "own_wavenumber_cm⁻¹": 1701, "quartiles_cm⁻¹": [1720, 1720, 1720]}, {"axis": "0.26 -0.01 0.97", "force_constant_eV/Å²": 7.97, "own_wavenumber_cm⁻¹": 1467, "quartiles_cm⁻¹": [1490, 1490, 1490]}, {"axis": "0.97 0.00 -0.26", "force_constant_eV/Å²": 6.13, "own_wavenumber_cm⁻¹": 1286, "quartiles_cm⁻¹": [1300, 1300, 1300]}], "harmonic_zero_point_energy_saved_by_D_meV": 80}], "bonds_by_method_with_100_sites_and_one_k_point_Å": {"mean from H#1 to Al#2 and Al#3": {"r²SCAN": 1.75, "HSE06": 1.76, "PBEsol": 1.775, "RPBE": 1.758}}, "host_crystal": {"primitive_cell_Å": ["0.0000 2.9100 0.0000", "-1.3533 0.0000 5.4554", "5.9045 -1.4550 -0.0128"], "supercell_matrices": {"190 sites": [[4, -1, 0], [1, -1, -2], [3, 2, 1]], "100 sites": [[-2, 1, 1], [-3, -1, -1], [0, -2, 0]]}}, "run_times": ["r²SCAN relaxation, force constants and local modes, in VASP, in the small cell (101 atoms): 3,582 s on 16 vCPUs (AMD EPYC).", "r²SCAN relaxation, force constants and local modes, in VASP, in the main cell (191 atoms): 6,113 s on 32 vCPUs (Intel Xeon).", "r²SCAN relaxation and displacements, in VASP, in the small cell (101 atoms): 1,600 s on 16 vCPUs (AMD EPYC).", "HSE06 relaxation and displacements, in VASP, in the small cell (101 atoms): 3,930 s on 32 vCPUs (AMD EPYC).", "PBEsol relaxation and displacements, in VASP, in the small cell (101 atoms): 922 s on 16 vCPUs (Intel Xeon).", "RPBE relaxation and displacements, in VASP, in the small cell (101 atoms): 892 s on 16 vCPUs (AMD EPYC).", "r²SCAN single point at another spin, in VASP, in the small cell (101 atoms): 305 s on 16 vCPUs (AMD EPYC)."]}